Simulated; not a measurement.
{"material": "Cmcm BaPd(010) on Pnma BeAl₂O₄(010)", "family": "metals on semiconductors and insulators", "design": {"substrate": "BeAl2O4", "film": "BaPd", "fit": 1}, "method": "One abrupt interface between two stoichiometric slabs in vacuum, at 0 K, with the film strained to the substrate. Indices are on the axes of each space group's standard setting. Each crystal was relaxed beforehand in r²SCAN+rVV10 in VASP. The learned potential PET-MAD ranked its faces and endings, and with D3 chose the arrangement, and but for magnetic metals and some other magnets set the film's thinning and inner displacements and each slab's far face, which DFT holds as they are. r²SCAN+rVV10 in our DFT code (PAW, 480 eV, dipole correction) relaxed up to 6 Å on each side of the interface, and the same atoms of each slab alone, for up to three pairs of endings. The values are those of the pair with the highest work of separation less the cost of its two cuts, which is the potential's less what the bare slabs gain in DFT. Band edges are those of the unstrained bulk crystals in HSE06, plus any spin–orbit shift from r²SCAN in VASP, lined up by the atoms' potentials in each slab's middle, and followed to the interface along any field there.", "check_against_measurements": {"summary": "The barriers were compared with published measurements on 249 pairs, whatever face was measured and with a pair's two barriers related by its measured gap, and were 0.45 eV off for electrons and 0.53 for holes (root mean square), with the largest misses on wide gaps. Their differences between two substrates under one metal beat predicting none, though for electrons only narrowly without the gaps of over 5 eV, but those between two metals on one substrate didn't: they were 0.44 eV off against 0.38, though 70% of those measured at 0.2 eV or more had the right sign. The works were compared with those of 62 pairs, mostly from liquid drops on ceramics or glass and then raised by 28% (the median by which the solid metals' calculated surface energies exceed their liquids' measured surface tensions), and were 0.76 J/m² too high on average, most of all on nitrides, SiC and diamond, and their differences were worse than predicting none (1.04 against 0.54 J/m²). The dipole is unchecked. Where two metals' barriers were calculated to differ by 0.65 eV or more, the measured difference was typically a third of that, so a ranking of metals is the calculation's, and may not hold in real contacts. The 25 electron barriers that were calculated at 0.6 eV or less, with 1.5 eV or more for holes, were 0.5 eV too low on average. About a fifth of the library was added after this comparison: most of its magnets, ordered alloys and semimetals, every crystal of over 24 atoms, and those with Pr, Nd or a noble gas. Eleven electron barriers with those metals, seven of them Cr's, were then 0.77 eV off, or 0.43 without Cr on BN, which was 2.2 eV too low. Three more were stopped unfinished.", "properties": {"electron barrier": {"bar": "missed, with an error in a change of substrate of 0.63 eV, against a bar of 0.40 and 1.31 for predicting no change", "least_change_taken_as_resolved": "0.65 eV"}, "hole barrier": {"bar": "missed, with an error in a change of substrate of 0.80 eV, against a bar of 0.40 and 1.71 for predicting no change", "least_change_taken_as_resolved": "0.8 eV"}}, "failed": {"a barrier's change between two metals on one substrate": "an error of 0.44 eV, against a bar of 0.40 and 0.38 for predicting no change", "work of separation": "an error in a change of 1.04 J/m², against a bar of 0.45 and 0.54 for predicting no change"}}, "known_limit": "Against measurements of liquid metals on crystals with a gap, this method's works of separation did worse than predicting no change. They are those of ideal, clean faces, and can be many times the measured ones, above all on diamond, SiC and nitrides.", "warnings": ["Only those faces of BeAl₂O₄ that have small cells were tried, so it may have one of lower energy.", "Nothing tests how far the two crystals would react in time, or whether this interface could be grown. Other faces, endings or oxygen contents can give very different values."], "caution": "Some of these results are doubtful; see the notes after them.", "substrate": {"formula": "BeAl2O4", "space_group": "Pnma", "lattice_lengths_A": [9.377, 5.46, 4.415], "face": "(010)", "cells_in_the_ending": 1, "outer_planes_before_relaxing": "AlO₂, Be₂Al₂O₄ at 1.4 Å, Al₂O₄ at 2.8 Å (the cut goes through a plane of Al₂O₄, and leaves it partly filled, with AlO₂)", "on_the_relaxed_bare_face": "each element's outermost atom lies at a depth of 0.0 Å for O, 0.2 Å for Al and 1.4 Å for Be", "hse06_gap_eV": 8.41, "r2scan_rvv10_gap_without_spin_orbit_coupling_eV": 7.38, "spin_orbit_coupling_included": false, "bare_ionisation_energy_eV": 8.81, "bare_electron_affinity_eV": 0.4}, "film": {"formula": "BaPd", "space_group": "Cmcm", "lattice_lengths_A": [4.395, 11.812, 4.611], "face": "(010)", "cells_in_the_ending": 1, "outer_planes_before_relaxing": "Ba, Pd at 0.8 Å, Pd at 2.5 Å", "on_the_relaxed_bare_face": "each element's outermost atom lies at a depth of 0.0 Å for Ba and 1.0 Å for Pd", "note": "The lattice lengths are the unstrained crystal's, and the bare levels the strained film's.", "bare_work_function_eV": 2.18}, "fit": "2 cells of BaPd(010) on 1 of BeAl₂O₄(010), with [100] along [001], in 41.4 Å² and 100 atoms; the film is strained by +1.7% and +0.4% in the plane and −1.4% along its normal", "values": {"electron_barrier_eV": 2.97, "hole_barrier_eV": 5.43, "work_of_separation_J_per_m2": 1.43, "shortest_distance_across_A": 2.49, "interface_dipole_eV": -1.19}, "standard_errors": {}, "definitions": {"electron_barrier_eV": "The substrate's conduction edge less the Fermi level.", "hole_barrier_eV": "The Fermi level less the substrate's valence edge.", "work_of_separation_J_per_m2": "The energy to part the interface into two relaxed slabs, with the film still strained.", "shortest_distance_across_A": "The shortest distance between an atom of the substrate and one of the film.", "interface_dipole_eV": "How far joining raises the film's levels against the substrate's, from where a common vacuum level puts them."}, "search": ["the learned potential PET-MAD, with D3's dispersion, relaxed 32 placings, and has a work of separation of 1.54 J/m² for this one", "BeAl₂O₄ ends, before relaxing and in one cell of its face, in AlO₂, Be₂Al₂O₄ at 1.4 Å, Al₂O₄ at 2.8 Å (the cut goes through a plane of Al₂O₄, and leaves it partly filled, with AlO₂)", "BaPd ends, before relaxing and in one cell of its face, in Ba, Pd at 0.8 Å, Pd at 2.5 Å"], "other_endings": [], "bonding": "shortest distance across 2.49 Å (Ba–O, the film's atom first); contacts within 1.17 times their covalent radii and 0.7 Å of both atoms' shortest: Ba–O 4.8 per nm² at 2.49–2.55 Å, Pd–Al 2.4 per nm² at 2.53 Å", "structure": {"cell_A": [[4.415, 0.0, 0.0], [0.0, 9.377, 0.0], [0.0, 0.0, 40.96]], "symbols": "O Al O Be Be Al Al O O O O O O Al Al O O Be Be Al Al O O O O O O Al Al O O Be Be Al Al O O O O O O Al Al O O Be Be Al Al O O O O O O Al Al O O Be Be Al Al O O O O O O Al Al O O Be Be Al Al O O O O O Al O Ba Pd Pd Ba Ba Pd Pd Ba Ba Pd Pd Ba Ba Pd Pd Ba", "substrate_atoms": 84, "positions_from_the_learned_potential_A": [[3.26, 8.02, 6.76], [4.34, 9.31, 7.0], [0.93, 1.44, 6.95], [1.86, 0.81, 8.13], [0.14, 5.35, 8.34], [0.09, 2.46, 8.35], [2.44, 7.3, 8.2], [3.4, 0.89, 8.25], [3.1, 5.62, 8.11], [0.89, 4.02, 8.17], [1.14, 8.68, 8.22], [1.04, 6.22, 9.35], [1.13, 1.48, 9.51], [2.17, 4.67, 9.38], [0.0, 9.36, 9.61], [3.3, 3.14, 9.61], [3.3, 7.87, 9.69], [2.51, 8.52, 10.95], [4.1, 3.85, 10.9], [0.03, 6.8, 10.89], [2.19, 2.15, 10.93], [0.95, 8.51, 10.93], [1.26, 3.85, 10.89], [3.34, 5.31, 10.88], [3.27, 0.64, 10.94], [3.28, 7.85, 12.19], [3.34, 3.16, 12.19], [0.0, 0.0, 12.28], [2.21, 4.69, 12.28], [1.13, 1.53, 12.36], [1.07, 6.22, 12.36], [1.92, 0.87, 13.64], [0.29, 5.56, 13.64], [4.39, 2.56, 13.64], [2.23, 7.24, 13.64], [3.47, 0.85, 13.64], [3.15, 5.54, 13.64], [1.07, 4.06, 13.64], [1.14, 8.75, 13.64], [1.07, 6.22, 14.92], [1.13, 1.53, 14.92], [2.21, 4.69, 15.01], [0.0, 0.0, 15.01], [3.34, 3.16, 15.09], [3.28, 7.85, 15.09], [2.5, 8.51, 16.37], [4.12, 3.82, 16.37], [0.02, 6.82, 16.37], [2.18, 2.13, 16.37], [0.94, 8.53, 16.37], [1.27, 3.84, 16.37], [3.35, 5.32, 16.37], [3.27, 0.63, 16.37], [3.28, 7.85, 17.65], [3.34, 3.16, 17.65], [0.0, 0.0, 17.74], [2.21, 4.69, 17.74], [1.13, 1.53, 17.82], [1.07, 6.22, 17.82], [1.89, 0.85, 19.1], [0.29, 5.53, 19.04], [4.4, 2.55, 19.05], [2.22, 7.25, 19.07], [3.46, 0.84, 19.14], [3.15, 5.56, 19.1], [1.07, 4.06, 19.1], [1.13, 8.76, 19.15], [1.08, 6.21, 20.29], [1.1, 1.56, 20.39], [2.2, 4.73, 20.47], [4.37, 0.04, 20.62], [3.36, 3.24, 20.47], [3.24, 7.83, 20.67], [2.32, 8.71, 21.64], [4.1, 3.88, 21.85], [0.15, 6.79, 21.69], [2.32, 2.24, 21.58], [0.86, 8.48, 21.91], [1.24, 3.8, 21.85], [3.33, 5.36, 21.86], [3.08, 0.65, 21.85], [3.25, 3.1, 22.97], [2.14, 4.74, 23.28], [1.05, 6.16, 23.11], [2.18, 4.59, 34.2], [4.39, 2.24, 33.2], [4.39, 4.59, 31.76], [2.18, 2.24, 30.92], [4.39, 4.56, 28.34], [2.15, 2.35, 27.6], [2.19, 4.56, 25.87], [4.24, 2.11, 25.06], [2.18, 9.28, 34.2], [4.39, 6.93, 33.2], [4.39, 9.28, 31.76], [2.18, 6.93, 30.92], [4.39, 9.29, 28.48], [2.21, 6.81, 27.66], [2.18, 9.28, 26.39], [0.1, 7.01, 25.22]], "relaxed_positions_A": [[3.26, 8.02, 6.76], [4.34, 9.31, 7.0], [0.93, 1.44, 6.95], [1.86, 0.81, 8.13], [0.14, 5.35, 8.34], [0.09, 2.46, 8.35], [2.44, 7.3, 8.2], [3.4, 0.89, 8.25], [3.1, 5.62, 8.11], [0.89, 4.02, 8.17], [1.14, 8.68, 8.22], [1.04, 6.22, 9.35], [1.13, 1.48, 9.51], [2.17, 4.67, 9.38], [0.0, 9.36, 9.61], [3.3, 3.14, 9.61], [3.3, 7.87, 9.69], [2.51, 8.52, 10.95], [4.1, 3.85, 10.9], [0.03, 6.8, 10.89], [2.19, 2.15, 10.93], [0.95, 8.51, 10.93], [1.26, 3.85, 10.89], [3.34, 5.31, 10.88], [3.27, 0.64, 10.94], [3.28, 7.85, 12.19], [3.34, 3.16, 12.19], [0.0, 0.0, 12.28], [2.21, 4.69, 12.28], [1.13, 1.53, 12.36], [1.07, 6.22, 12.36], [1.92, 0.87, 13.64], [0.29, 5.56, 13.64], [4.39, 2.56, 13.64], [2.23, 7.24, 13.64], [3.47, 0.85, 13.64], [3.15, 5.54, 13.64], [1.07, 4.06, 13.64], [1.14, 8.75, 13.64], [1.07, 6.22, 14.92], [1.13, 1.53, 14.92], [2.21, 4.69, 15.01], [0.0, 0.0, 15.01], [3.34, 3.16, 15.09], [3.28, 7.85, 15.09], [2.5, 8.51, 16.37], [4.12, 3.82, 16.37], [0.02, 6.82, 16.37], [2.18, 2.13, 16.37], [0.94, 8.53, 16.37], [1.27, 3.84, 16.37], [3.35, 5.32, 16.37], [3.27, 0.63, 16.37], [3.28, 7.85, 17.65], [3.34, 3.16, 17.65], [0.0, 0.0, 17.74], [2.21, 4.69, 17.74], [1.13, 1.53, 17.82], [1.07, 6.22, 17.82], [1.89, 0.85, 19.11], [0.29, 5.53, 19.05], [4.4, 2.56, 19.07], [2.22, 7.25, 19.09], [3.46, 0.84, 19.13], [3.15, 5.55, 19.09], [1.07, 4.06, 19.09], [1.13, 8.75, 19.14], [1.09, 6.21, 20.29], [1.09, 1.56, 20.39], [2.21, 4.73, 20.49], [4.37, 0.04, 20.62], [3.35, 3.23, 20.47], [3.23, 7.83, 20.65], [2.32, 8.7, 21.66], [4.1, 3.87, 21.88], [0.16, 6.77, 21.71], [2.32, 2.24, 21.62], [0.86, 8.47, 21.89], [1.24, 3.81, 21.85], [3.34, 5.36, 21.86], [3.08, 0.65, 21.84], [3.25, 3.1, 22.98], [2.16, 4.74, 23.33], [1.06, 6.16, 23.11], [2.23, 4.59, 34.27], [4.43, 2.25, 33.28], [4.43, 4.59, 31.84], [2.22, 2.24, 31.0], [4.43, 4.57, 28.4], [2.2, 2.36, 27.6], [2.23, 4.56, 25.86], [4.29, 2.12, 25.09], [2.23, 9.28, 34.27], [4.43, 6.93, 33.28], [4.43, 9.28, 31.84], [2.22, 6.93, 31.0], [4.44, 9.3, 28.55], [2.25, 6.81, 27.68], [2.23, 9.28, 26.47], [0.16, 7.03, 25.26]], "largest_force_eV_per_A": 0.078}, "notes_on_the_results": {"warnings": ["BeAl₂O₄'s bare levels, and so the dipole, are those of its partly filled plane, and may be far from a real surface's. So may the line-up, where the crystals hardly bond."]}, "run_times": ["structure search with the learned potential PET-MAD and D3 (100 atoms): 206 s on 16 vCPUs (Intel Xeon).", "r²SCAN+rVV10 potentials and edges of a bulk crystal in our DFT code (28 atoms): 4 s on 16 vCPUs (AMD EPYC).", "HSE06 band edges of a bulk crystal in our DFT code (28 atoms): 11 s on 16 vCPUs (AMD EPYC).", "r²SCAN+rVV10 relaxation of a slab in our DFT code, 2 runs (16 to 100 atoms): 52 to 1,415 s each on 16 vCPUs (Intel Xeon).", "r²SCAN+rVV10 single point of a slab in our DFT code, 2 runs (16 to 100 atoms): 69 to 586 s each on 16 vCPUs (Intel Xeon).", "r²SCAN+rVV10 relaxation of a slab in our DFT code (84 atoms): 54 s on 16 vCPUs (Intel Xeon).", "r²SCAN+rVV10 single point of a slab in our DFT code (84 atoms): 65 s on 16 vCPUs (AMD EPYC)."]}